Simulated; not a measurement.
{"formula": "SrAu3In4", "space_group": "P4/mmm", "property": "orbital make-up of the electronic states", "method": {"name": "r²SCAN, with Löwdin's projections of the states", "program": "our DFT code", "known_error": "In our tests on 61 crystals, our DFT code and VASP agreed within 0.05 eV on a centre and 1 point on a share nine times in ten, but another choice of orbitals often changes a share by 10 to 60% of itself, and typically moves a centre by 0.1 eV, or by 0.3 for an early metal's d and 0.7 for a metal's p."}, "notes": ["Our DFT code projects the states on free atoms' orbitals, made orthogonal by Löwdin's method, and our own script averages over energy, so counts and shares are approximate.", "A shell's centre is the mean energy of the middle 80% of its filled states, over all its element's atoms, and its marks are the means around their 10% and 90% points. Its count includes its share of the bonds, so a formally empty shell has one too.", "Energies are from the Fermi level, and states are counted down to −12 eV, or −17 for In 5s and In 5p. A shell may have gaps between its marks, so its centre is a mean and needn't be a level. Weight in a distant band can pull a mark far out, and the centre too.", "Densities of states are of both spins, and are converged to about 5%, except beside narrow peaks and in dips. Those at the Fermi level are averaged over about 0.1 eV, so beside a steep edge they take in its tail.", "The rest of the states lies in shells that aren't named, such as most elements' outer s, or in no orbital, as between the atoms. Most metals' empty p shells aren't projected on, so their neighbours' counts and shares take in part of that weight.", "The empty d shell of Sr is projected on for the shares, and not for the counts.", "The d shell of Sr is wide enough to take in part of the neighbours' states, so its weight at the Fermi level can be too high.", "These states are calculated without spin–orbit coupling, which would split Au 5d and In 5p."], "values": {"filled_shells": {"Au 5d": {"electrons_per_atom": 9.6, "centre_eV": -4.95, "lower_mark_eV": -6.0, "upper_mark_eV": -3.7}, "In 5s": {"electrons_per_atom": 1.3, "centre_eV": -5.5, "lower_mark_eV": -8.7, "upper_mark_eV": -1.2}, "In 5p": {"electrons_per_atom": 2.2, "centre_eV": -3.39, "lower_mark_eV": -7.4, "upper_mark_eV": -0.5}}, "states_at_the_fermi_level_per_eV_per_atom": 0.37, "mean_states_per_eV_per_atom_in_ranges_from_the_fermi_level": {"−1.5 to 0 eV": 0.41, "−0.3 to 0 eV": 0.37, "0 to 0.3 eV": 0.36, "0 to 1.5 eV": 0.31}, "shares_at_the_fermi_level_percent": {"In 5p": 53, "Sr 4d": 13, "In 5s": 11, "Au 5d": 8, "the rest": 15}, "states_at_the_fermi_level_per_eV_per_atom_of_its_element": {"Sr 4d": 0.38, "Au 5d": 0.08, "In 5s": 0.079, "In 5p": 0.4}}, "structure": {"cell": {"a": 4.566, "c": 9.359}, "sites": [["Sr", "1a", 0, 0, 0], ["Au", "1b", 0, 0, 0.5], ["Au", "2h", 0.5, 0.5, 0.145], ["In", "4i", 0, 0.5, 0.3214]], "relaxed_in": "r²SCAN", "starting_structure": "a guess, made by putting other elements into a known structure and scaling its cell"}, "ground_state": {"method": "r²SCAN", "program": "our DFT code", "energy_above_hull_meV_per_atom": 0, "magnetic_order": "none"}, "notes_on_the_results": {"notes": ["Within 1.5 eV of the Fermi level the density of states, per eV and atom and averaged over about 0.1 eV, is highest (0.48) at −0.95 eV. Within 1.5 eV of the Fermi level it is lowest (0.26) at the upper end of that range."]}, "run_times": {"this_property": ["Our DFT code, r²SCAN single point with density of states, 2 runs (8 atoms, 256 k-points, 1,575-point k-mesh for the density of states): 15 to 16 s each on 16 vCPUs (AMD EPYC).", "Of these, the runs added for the analysis of the shells (methods run: r²SCAN) used 4.3 vCPU-minutes.", "Of these, the runs added for the analysis of the Fermi level (methods run: r²SCAN) used 4.0 vCPU-minutes.", "A calculation may also rest on runs that weren't added for it."]}}